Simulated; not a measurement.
{"formula": "Cu4PbP10", "space_group": "R3m", "property": "band gap", "method": {"name": "HSE06, without phonons or spin–orbit coupling, but for the values that name the coupling", "program": "dft", "known_error": "In our tests on 80 compounds of Cu or Ag, HSE06 missed the measured gap by 0.35 eV on average, and was usually too narrow."}, "notes": ["The change that spin–orbit coupling makes to the gap is from HSE06 made self-consistent with it.", "Coordinates of k are in the reciprocal axes of the conventional cell."], "structure": {"cell": {"a": 7.345, "c": 17.881}, "sites": [["Cu", "3a", 0, 0, 0], ["Cu", "9b", 0.1466, 0.8534, 0.2115], ["Pb", "3a", 0, 0, 0.4371], ["P", "3a", 0, 0, 0.8729], ["P", "9b", 0.1615, 0.8385, 0.8307], ["P", "9b", 0.1638, 0.8362, 0.7082], ["P", "9b", 0.171, 0.829, 0.3343]], "relaxed_in": "r²SCAN", "starting_structure": "a guess, made by putting other elements into another crystal's structure, and relaxing or resizing it with learned potentials"}, "values": {"band_gap_eV": 1.06, "gap_type": "indirect", "valence_top_at": "Γ", "conduction_bottom_at": "zone-boundary point k = (0, 0, 1.5)", "least_direct_gap_eV": 1.61, "least_direct_gap_at": "zone-boundary point k = (0.5, 0, 0.5)", "band_gap_with_spin_orbit_eV": 0.99, "least_direct_gap_with_spin_orbit_eV": 1.57}, "ground_state": {"method": "r²SCAN", "program": "dft", "energy_above_hull_meV_per_atom": 0, "band_gap_eV": 0.6, "band_gap_with_spin_orbit_eV": 0.55, "magnetic_order": "none"}, "run_times": {"this_property": ["HSE06 single point with band energies, 2 runs (15 atoms, bands at 2 k-points): 13 s (16 k-points) and 70 s (4×4×4 k-mesh) on 16 vCPUs.", "HSE06+SOC single point with band energies (15 atoms, 16 k-points, bands at 2 k-points): 4.3 min on 16 vCPUs (Intel Xeon).", "Together these used 90 vCPU-minutes."]}}